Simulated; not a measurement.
{"series": "The ideal strength of fluorite-type crystals in tension along [1 0 0]", "what_changes": "the crystal", "about": "These values are gathered from the members' own records, and the series may have further members that aren't given here. A pair of members is compared in the methods that have both. The methods disagree on it if two put it in opposite orders, each by more than any stated margin, and it's otherwise too close to tell if one is within that margin. Signs are counted likewise. A percentage is null where the mean size is within the margin. Agreement between methods doesn't show that they're right.", "quantities": [{"quantity": "the peak stress, in GPa", "methods_and_checks": [{"for": ["fluorite-type CaF2", "fluorite-type SrF2", "fluorite-type BaF2", "fluorite-type CeO2"], "about": "The ideal strength is the first peak of the true stress against the engineering strain, along a path that keeps the cell's periodicity and the symmetry that the load leaves. It is an upper bound for a crystal with no defects, and real ones usually fail far below it. Each functional followed its own path in VASP 6.6.1 (a patched build), but any value of HSE06's is an estimate from a single point. On the cases calculated so far, the main method missed its check against published measurements, most of them taken from abstracts or at second hand: the limit in tension should be at least the strength of the best whiskers, nanowires and sheets, and was 2.4 times that at the median of 31 axes. But it was over 10% below in 5, mostly fcc metals along [1 1 0], whose measurements are themselves doubtful. Over all, the order was right in 84% of the pairs whose measurements differ by over 30%."}, {"for": ["fluorite-type CoSi2", "fluorite-type NiSi2", "fluorite-type PtAl2", "fluorite-type AuAl2"], "about": "The ideal strength is the first peak of the true stress against the engineering strain, along a path that keeps the cell's periodicity and the symmetry that the load leaves. It is an upper bound for a crystal with no defects, and real ones usually fail far below it. Each functional followed its own path in VASP 6.6.1 (a patched build). On the cases calculated so far, the main method missed its check against published measurements, most of them taken from abstracts or at second hand: the limit in tension should be at least the strength of the best whiskers, nanowires and sheets, and was 2.4 times that at the median of 31 axes. But it was over 10% below in 5, mostly fcc metals along [1 1 0], whose measurements are themselves doubtful. Over all, the order was right in 84% of the pairs whose measurements differ by over 30%."}], "members": [{"member": "fluorite-type CaF2", "note": "In r²SCAN the path becomes unstable at about 10.3% strain and 14.1 GPa, which is 34% of its highest stress, by a soft phonon at q = (1, 0, 0). Beyond that the crystal would leave this path. It may fail there, or turn into a less symmetric form that carries more, which wasn't followed.", "r2SCAN": 41.4, "PBEsol": 40.0, "RPBE": 32.0, "HSE06": 40.5}, {"member": "fluorite-type CoSi2", "note": "In r²SCAN the path becomes unstable at about 13.9% strain and 14.4 GPa, which is 34% of its highest stress, by a soft phonon at q = (0, 1, 0). Beyond that the crystal would leave this path. It may fail there, or turn into a less symmetric form that carries more, which wasn't followed. At the highest stress, r²SCAN has a state with moments of up to 1.88 μB that is 144.0 meV an atom lower. On the same structure its stress is about 30.0 GPa, against 42.7 without spin.", "r2SCAN": 42.7, "PBEsol": 41.2, "RPBE": 34.9}, {"member": "fluorite-type NiSi2", "note": "In r²SCAN the path becomes unstable at about 37.7% strain and 26.7 GPa, which is 82% of its highest stress, by a long elastic wave that runs along about (1, 0, 0) in x, y and z and moves the atoms along (0, 0, 1). Beyond that the crystal would leave this path. It may fail there, or turn into a less symmetric form that carries more, which wasn't followed.", "r2SCAN": 32.4, "PBEsol": 32.3, "RPBE": 26.6}, {"member": "fluorite-type SrF2", "note": "In r²SCAN the path becomes unstable at about 15.4% strain and 15.5 GPa, which is 44% of its highest stress, by a soft phonon at q = (1, 0, 0). Beyond that the crystal would leave this path. It may fail there, or turn into a less symmetric form that carries more, which wasn't followed.", "r2SCAN": 35.0, "PBEsol": 34.1, "RPBE": 26.5, "HSE06": 34.1}, {"member": "fluorite-type BaF2", "note": "In r²SCAN the path becomes unstable at about 17.3% strain and 12.8 GPa, which is 43% of its highest stress, by a soft phonon at q = (1, 0, 0). Beyond that the crystal would leave this path. It may fail there, or turn into a less symmetric form that carries more, which wasn't followed.", "r2SCAN": 29.7, "PBEsol": 29.4, "RPBE": 22.0, "HSE06": 28.8}, {"member": "fluorite-type CeO2", "note": "In r²SCAN the path becomes unstable at about 5.7% strain and 16.8 GPa, which is 22% of its highest stress, by a soft phonon at q = (1, 0, 0). Beyond that the crystal would leave this path. It may fail there, or turn into a less symmetric form that carries more, which wasn't followed. At the highest stress, r²SCAN has a state with moments of up to 0.9 μB that is 70.6 meV an atom lower. On the same structure its stress is about 67.1 GPa, against 77.2 without spin.", "r2SCAN": 77.2, "PBEsol": 76.4, "RPBE": 63.7, "HSE06": 88.8}, {"member": "fluorite-type PtAl2", "note": "In r²SCAN the path becomes unstable at about 8.9% strain and 7.39 GPa, which is 19% of its highest stress, by a long elastic wave that runs along about (1, 0, 0) in x, y and z and moves the atoms along (0, 1, 0). Beyond that the crystal would leave this path. It may fail there, or turn into a less symmetric form that carries more, which wasn't followed.", "r2SCAN": 39.0, "PBEsol": 38.2, "RPBE": 32.5}, {"member": "fluorite-type AuAl2", "note": "In r²SCAN the path becomes unstable at about 16.0% strain and 11.6 GPa, which is 55% of its highest stress, by a long elastic wave that runs along about (1, 0, 0) in x, y and z and moves the atoms along (0, 1, 0). Beyond that the crystal would leave this path. It may fail there, or turn into a less symmetric form that carries more, which wasn't followed.", "r2SCAN": 21.1, "PBEsol": 20.2, "RPBE": 15.7}], "agreement": {"margin": 0.2, "all methods": {"on_each_member's_sign": {"agree": 8, "disagree": 0}, "on_each_pair's_order": {"agree": 26, "disagree": 1, "too_close_to_tell": 1}}, "PBEsol against r2SCAN": {"on_each_member's_sign": {"agree": 8, "disagree": 0}, "on_each_pair's_order": {"agree": 28, "disagree": 0}, "mean_difference": -0.837, "mean_absolute_difference_as_percent_of_the_mean_size": 2.1, "mean_absolute_difference_in_changes_between_members_as_percent_of_their_mean_size": 3.2}, "RPBE against r2SCAN": {"on_each_member's_sign": {"agree": 8, "disagree": 0}, "on_each_pair's_order": {"agree": 26, "disagree": 1, "too_close_to_tell": 1}, "mean_difference": -8.07, "mean_absolute_difference_as_percent_of_the_mean_size": 20.3, "mean_absolute_difference_in_changes_between_members_as_percent_of_their_mean_size": 16.5}, "HSE06 against r2SCAN": {"on_each_member's_sign": {"agree": 4, "disagree": 0}, "on_each_pair's_order": {"agree": 6, "disagree": 0}, "mean_difference": 2.22, "mean_absolute_difference_as_percent_of_the_mean_size": 7.8, "mean_absolute_difference_in_changes_between_members_as_percent_of_their_mean_size": 25.2}}}, {"quantity": "the strain at the peak, in per cent", "methods_and_checks": [{"for": ["fluorite-type CaF2", "fluorite-type SrF2", "fluorite-type BaF2", "fluorite-type CeO2"], "about": "The ideal strength is the first peak of the true stress against the engineering strain, along a path that keeps the cell's periodicity and the symmetry that the load leaves. It is an upper bound for a crystal with no defects, and real ones usually fail far below it. Each functional followed its own path in VASP 6.6.1 (a patched build), but any value of HSE06's is an estimate from a single point. On the cases calculated so far, the main method missed its check against published measurements, most of them taken from abstracts or at second hand: the limit in tension should be at least the strength of the best whiskers, nanowires and sheets, and was 2.4 times that at the median of 31 axes. But it was over 10% below in 5, mostly fcc metals along [1 1 0], whose measurements are themselves doubtful. Over all, the order was right in 84% of the pairs whose measurements differ by over 30%."}, {"for": ["fluorite-type CoSi2", "fluorite-type NiSi2", "fluorite-type PtAl2", "fluorite-type AuAl2"], "about": "The ideal strength is the first peak of the true stress against the engineering strain, along a path that keeps the cell's periodicity and the symmetry that the load leaves. It is an upper bound for a crystal with no defects, and real ones usually fail far below it. Each functional followed its own path in VASP 6.6.1 (a patched build). On the cases calculated so far, the main method missed its check against published measurements, most of them taken from abstracts or at second hand: the limit in tension should be at least the strength of the best whiskers, nanowires and sheets, and was 2.4 times that at the median of 31 axes. But it was over 10% below in 5, mostly fcc metals along [1 1 0], whose measurements are themselves doubtful. Over all, the order was right in 84% of the pairs whose measurements differ by over 30%."}], "members": [{"member": "fluorite-type CaF2", "note": "In r²SCAN the path becomes unstable at about 10.3% strain and 14.1 GPa, which is 34% of its highest stress, by a soft phonon at q = (1, 0, 0). Beyond that the crystal would leave this path. It may fail there, or turn into a less symmetric form that carries more, which wasn't followed.", "r2SCAN": 50.0, "PBEsol": 50.0, "RPBE": 50.0}, {"member": "fluorite-type CoSi2", "note": "In r²SCAN the path becomes unstable at about 13.9% strain and 14.4 GPa, which is 34% of its highest stress, by a soft phonon at q = (0, 1, 0). Beyond that the crystal would leave this path. It may fail there, or turn into a less symmetric form that carries more, which wasn't followed. At the highest stress, r²SCAN has a state with moments of up to 1.88 μB that is 144.0 meV an atom lower. On the same structure its stress is about 30.0 GPa, against 42.7 without spin.", "r2SCAN": 57.5, "PBEsol": 55.0, "RPBE": 55.0}, {"member": "fluorite-type NiSi2", "note": "In r²SCAN the path becomes unstable at about 37.7% strain and 26.7 GPa, which is 82% of its highest stress, by a long elastic wave that runs along about (1, 0, 0) in x, y and z and moves the atoms along (0, 0, 1). Beyond that the crystal would leave this path. It may fail there, or turn into a less symmetric form that carries more, which wasn't followed.", "r2SCAN": 62.5, "PBEsol": 62.5, "RPBE": 62.5}, {"member": "fluorite-type SrF2", "note": "In r²SCAN the path becomes unstable at about 15.4% strain and 15.5 GPa, which is 44% of its highest stress, by a soft phonon at q = (1, 0, 0). Beyond that the crystal would leave this path. It may fail there, or turn into a less symmetric form that carries more, which wasn't followed.", "r2SCAN": 50.0, "PBEsol": 50.0, "RPBE": 47.5}, {"member": "fluorite-type BaF2", "note": "In r²SCAN the path becomes unstable at about 17.3% strain and 12.8 GPa, which is 43% of its highest stress, by a soft phonon at q = (1, 0, 0). Beyond that the crystal would leave this path. It may fail there, or turn into a less symmetric form that carries more, which wasn't followed.", "r2SCAN": 50.0, "PBEsol": 50.0, "RPBE": 47.5}, {"member": "fluorite-type CeO2", "note": "In r²SCAN the path becomes unstable at about 5.7% strain and 16.8 GPa, which is 22% of its highest stress, by a soft phonon at q = (1, 0, 0). Beyond that the crystal would leave this path. It may fail there, or turn into a less symmetric form that carries more, which wasn't followed. At the highest stress, r²SCAN has a state with moments of up to 0.9 μB that is 70.6 meV an atom lower. On the same structure its stress is about 67.1 GPa, against 77.2 without spin.", "r2SCAN": 47.5, "PBEsol": 47.5, "RPBE": 45.0}, {"member": "fluorite-type PtAl2", "note": "In r²SCAN the path becomes unstable at about 8.9% strain and 7.39 GPa, which is 19% of its highest stress, by a long elastic wave that runs along about (1, 0, 0) in x, y and z and moves the atoms along (0, 1, 0). Beyond that the crystal would leave this path. It may fail there, or turn into a less symmetric form that carries more, which wasn't followed.", "r2SCAN": 55.0, "PBEsol": 55.0, "RPBE": 52.5}, {"member": "fluorite-type AuAl2", "note": "In r²SCAN the path becomes unstable at about 16.0% strain and 11.6 GPa, which is 55% of its highest stress, by a long elastic wave that runs along about (1, 0, 0) in x, y and z and moves the atoms along (0, 1, 0). Beyond that the crystal would leave this path. It may fail there, or turn into a less symmetric form that carries more, which wasn't followed.", "r2SCAN": 35.0, "PBEsol": 35.0, "RPBE": 35.0}], "agreement": {"margin": 2.0, "all methods": {"on_each_member's_sign": {"agree": 8, "disagree": 0}, "on_each_pair's_order": {"agree": 24, "disagree": 0, "too_close_to_tell": 4}}, "PBEsol against r2SCAN": {"on_each_member's_sign": {"agree": 8, "disagree": 0}, "on_each_pair's_order": {"agree": 24, "disagree": 0, "too_close_to_tell": 4}, "mean_difference": -0.312, "mean_absolute_difference_as_percent_of_the_mean_size": 0.6, "mean_absolute_difference_in_changes_between_members_as_percent_of_their_mean_size": 6.8}, "RPBE against r2SCAN": {"on_each_member's_sign": {"agree": 8, "disagree": 0}, "on_each_pair's_order": {"agree": 25, "disagree": 0, "too_close_to_tell": 3}, "mean_difference": -1.56, "mean_absolute_difference_as_percent_of_the_mean_size": 3.1, "mean_absolute_difference_in_changes_between_members_as_percent_of_their_mean_size": 14.6}}}]}